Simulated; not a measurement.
{"series": "Selective deposition: MoO₂Cl₂ [dichlorodioxomolybdenum] on a layer of each inhibitor on amorphous TiO₂ with 4.1 OH per nm²", "what_changes": "the inhibitor", "about": "These values are gathered from the members' own records, and the series may have further members that aren't given here. A pair of members is compared in the methods that have both. The methods disagree on it if two put it in opposite orders, each by more than any stated margin, and it's otherwise too close to tell if one is within that margin. Signs are counted likewise. A percentage is null where the mean size is within the margin. Agreement between methods doesn't show that they're right.", "quantities": [{"quantity": "the whole precursor's adsorption energy on the full layer, in eV", "methods_and_checks": ["Plane-wave PAW DFT on slabs in the DFT code. Learned potentials proposed the structures, r²SCAN+rVV10 converged them, and any other method is a single point on those. Energies have no zero-point terms. Each member has the fastest of its searched reactions, by transition-state theory at 250 °C and 10 Pa, so the sort can change along the series. A product can fall back until its by-product leaves, or until a further step uses it up, which is assumed to take a second. An H atom that splits off an arriving molecule on a metal is assumed not to return. The layer is one packing in a small periodic cell, on an ideal slab, and a missing molecule repeats in every cell. A real layer has a range of gaps, and boundaries and dirt, and can spread aside to make room. A co-reactant can also change it, as by hydrolysing a silane's remaining ligands. So these numbers don't say whether a real film grows. No barrier in a layer has been checked against a measurement. Forty cases on layers were searched again, from another seed and with twice the effort. In r²SCAN+rVV10, 76 bound states moved by 0.06 eV on average (5% of the binding), and three were lower by 0.2 to 0.9 eV. 126 reactions' tops moved by 0.15 eV (13% of their mean distance from the gas's level): 12 were lower by 0.2 to 1.3 eV, and 14 higher by 0.2 to 1.0. So the fastest rate at 250 °C moved over a hundredfold on 17 of 75 faces. Both searches share their potentials and their rules for sites, and can miss the same path. These are calculated steps on ideal slabs, and no forecast of whether or where a film grows, even where the methods agree. A rule that we built on such steps called 22 of 50 published cases of selective deposition rightly (44%), where always saying “no selectivity” gets 25."], "members": [{"member": "AcOH [acetic acid]", "r²SCAN+rVV10": -0.74, "rev-vdW-DF2": -0.59, "optB88-vdW": -0.85, "HSE06-D3(BJ)": -0.97, "ωB97M-V": -0.78}, {"member": "BuSH [butanethiol]", "r²SCAN+rVV10": -1.31, "rev-vdW-DF2": -1.12, "optB88-vdW": -1.32, "HSE06-D3(BJ)": -1.48, "ωB97M-V": -1.37}, {"member": "EtOH [ethanol]", "r²SCAN+rVV10": -1.1, "rev-vdW-DF2": -0.87, "optB88-vdW": -1.08, "HSE06-D3(BJ)": -1.09, "ωB97M-V": -1.0}, {"member": "Si(nPr)(OMe)₃ [trimethoxy(propyl)silane]", "r²SCAN+rVV10": -1.34, "rev-vdW-DF2": -1.16, "optB88-vdW": -1.43, "HSE06-D3(BJ)": -1.6, "ωB97M-V": -1.37}, {"member": "SiMe₂(NMe₂)₂ [bis(dimethylamino)dimethylsilane]", "r²SCAN+rVV10": -1.2, "rev-vdW-DF2": -0.89, "optB88-vdW": -1.18, "HSE06-D3(BJ)": -1.27}, {"member": "SiMe₃(NMe₂) [(dimethylamino)trimethylsilane]", "r²SCAN+rVV10": -0.46, "optB88-vdW": -0.61, "HSE06-D3(BJ)": -0.62, "ωB97M-V": -0.48}, {"member": "aniline", "r²SCAN+rVV10": -1.46, "rev-vdW-DF2": -1.19, "optB88-vdW": -1.48, "HSE06-D3(BJ)": -1.57}, {"member": "hexyne [3-hexyne]", "r²SCAN+rVV10": -0.75, "rev-vdW-DF2": -0.54, "optB88-vdW": -0.69, "HSE06-D3(BJ)": -0.8}]}, {"quantity": "the whole precursor's adsorption energy on the layer with one molecule missing, in eV", "methods_and_checks": ["Plane-wave PAW DFT on slabs in the DFT code. Learned potentials proposed the structures, r²SCAN+rVV10 converged them, and any other method is a single point on those. Energies have no zero-point terms. Each member has the fastest of its searched reactions, by transition-state theory at 250 °C and 10 Pa, so the sort can change along the series. A product can fall back until its by-product leaves, or until a further step uses it up, which is assumed to take a second. An H atom that splits off an arriving molecule on a metal is assumed not to return. The layer is one packing in a small periodic cell, on an ideal slab, and a missing molecule repeats in every cell. A real layer has a range of gaps, and boundaries and dirt, and can spread aside to make room. A co-reactant can also change it, as by hydrolysing a silane's remaining ligands. So these numbers don't say whether a real film grows. No barrier in a layer has been checked against a measurement. Forty cases on layers were searched again, from another seed and with twice the effort. In r²SCAN+rVV10, 76 bound states moved by 0.06 eV on average (5% of the binding), and three were lower by 0.2 to 0.9 eV. 126 reactions' tops moved by 0.15 eV (13% of their mean distance from the gas's level): 12 were lower by 0.2 to 1.3 eV, and 14 higher by 0.2 to 1.0. So the fastest rate at 250 °C moved over a hundredfold on 17 of 75 faces. Both searches share their potentials and their rules for sites, and can miss the same path. These are calculated steps on ideal slabs, and no forecast of whether or where a film grows, even where the methods agree. A rule that we built on such steps called 22 of 50 published cases of selective deposition rightly (44%), where always saying “no selectivity” gets 25."], "members": [{"member": "AcOH [acetic acid]", "r²SCAN+rVV10": -1.0, "rev-vdW-DF2": -0.76, "optB88-vdW": -0.98, "HSE06-D3(BJ)": -1.19, "ωB97M-V": -0.98}, {"member": "BuSH [butanethiol]", "r²SCAN+rVV10": -1.53, "rev-vdW-DF2": -1.26, "optB88-vdW": -1.46, "HSE06-D3(BJ)": -1.5, "ωB97M-V": -1.52}, {"member": "EtOH [ethanol]", "r²SCAN+rVV10": -1.5, "rev-vdW-DF2": -1.2, "optB88-vdW": -1.41, "HSE06-D3(BJ)": -1.52, "ωB97M-V": -1.36}, {"member": "Si(nPr)(OMe)₃ [trimethoxy(propyl)silane]", "r²SCAN+rVV10": -1.25, "rev-vdW-DF2": -0.96, "optB88-vdW": -1.21, "HSE06-D3(BJ)": -1.47, "ωB97M-V": -1.3}, {"member": "SiMe₂(NMe₂)₂ [bis(dimethylamino)dimethylsilane]", "r²SCAN+rVV10": -1.07, "rev-vdW-DF2": -0.83, "optB88-vdW": -1.04, "HSE06-D3(BJ)": -1.2}, {"member": "SiMe₃(NMe₂) [(dimethylamino)trimethylsilane]", "r²SCAN+rVV10": -0.84, "rev-vdW-DF2": -0.65, "optB88-vdW": -0.84, "HSE06-D3(BJ)": -0.96, "ωB97M-V": -0.91}, {"member": "aniline", "r²SCAN+rVV10": -1.45, "rev-vdW-DF2": -1.2, "optB88-vdW": -1.45, "HSE06-D3(BJ)": -1.56}, {"member": "hexyne [3-hexyne]", "r²SCAN+rVV10": -1.03, "rev-vdW-DF2": -0.73, "optB88-vdW": -0.99, "HSE06-D3(BJ)": -1.03}]}, {"quantity": "the energy of the fastest reaction's top on the layer with one molecule missing, from the reactants, in eV"}, {"quantity": "the energy of the fastest reaction's top on the full layer, from the reactants, in eV"}]}